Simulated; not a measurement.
{"material": "C2/c Y₂SiO₅(11-1) on P2₁ Te₂O₅(100)", "family": "junctions of semiconductors and insulators", "design": {"substrate": "Te2O5", "film": "Y2SiO5", "fit": 1}, "method": "One abrupt interface between two stoichiometric slabs in vacuum, at 0 K, with the film strained to the substrate. Indices are on the axes of each space group's standard setting. Each crystal was relaxed beforehand in r²SCAN+rVV10 in VASP. The learned potential PET-MAD ranked its faces and endings, and with D3 chose the arrangement, and but for magnetic metals and some other magnets set the film's thinning and inner displacements and each slab's far face, which DFT holds as they are. r²SCAN+rVV10 in our DFT code (PAW, 480 eV, dipole correction) relaxed up to 6 Å on each side of the interface, and the same atoms of each slab alone, for up to three pairs of endings. The values are those of the pair with the highest work of separation less the cost of its two cuts, which is the potential's less what the bare slabs gain in DFT. Band edges are those of the unstrained bulk crystals in HSE06, plus any spin–orbit shift from r²SCAN in VASP, lined up by the atoms' potentials in each slab's middle, and followed to the interface along any field there.", "check_against_measurements": {"summary": "The valence offsets were compared with published measurements on 103 pairs, whatever face was measured, and the conduction offsets on 40, many of them derived from measured gaps. They were 0.91 and 0.93 eV off (root mean square). Half of the valence offsets were within 0.38 eV, but 19 missed by over 1 eV, and the worst by 3.9 eV. Sorted afterwards, those with a face that is said to be made neutral by a partly filled plane, or with a warning of a field, did no better than predicting no change, and those with a gap of over 6 eV were about 1.2 eV off. The work and the dipole are unchecked. About a fifth of the library was added after this comparison: most of its magnets, ordered alloys and semimetals, every crystal of over 24 atoms, and those with Pr, Nd or a noble gas.", "properties": {"valence offset": {"bar": "missed, with a mean error in a change of 0.92 eV, against a bar of 0.35 and 1.76 for predicting no change", "least_change_taken_as_resolved": "0.95 eV"}, "conduction offset": {"bar": "missed, with a mean error in a change of 0.70 eV, against a bar of 0.35 and 1.42 for predicting no change", "least_change_taken_as_resolved": "0.95 eV"}}}, "known_limit": "Our DFT code often warns that a k-mesh, which is shifted off Γ, lacks the crystal's symmetry. For 107 bulk crystals with that warning, the HSE06 gaps were within 0.1 eV of VASP's. Its effect on the slabs is untested.", "warnings": ["Only those faces of Y₂SiO₅ that have small cells were tried, so it may have one of lower energy.", "Nothing tests how far the two crystals would react in time, or whether this interface could be grown. Other faces, endings or oxygen contents can give very different values."], "caution": "Some of these results are doubtful; see the notes after them.", "substrate": {"formula": "Te2O5", "space_group": "P2_1", "lattice_lengths_A": [5.371, 4.681, 7.903], "face": "(100)", "cells_in_the_ending": 1, "outer_planes_before_relaxing": "O, O at 1.0 Å, Te at 1.4 Å, TeO₂ at 2.0 Å", "on_the_relaxed_bare_face": "each element's outermost atom lies at a depth of 0.0 Å for O and 1.7 Å for Te", "hse06_gap_eV": 3.33, "r2scan_rvv10_gap_without_spin_orbit_coupling_eV": 2.56, "spin_orbit_coupling_included": true, "bare_ionisation_energy_eV": 9.52, "bare_electron_affinity_eV": 6.19}, "film": {"formula": "Y2SiO5", "space_group": "C2/c", "lattice_lengths_A": [14.412, 6.704, 10.377], "face": "(11-1)", "cells_in_the_ending": 1, "outer_planes_before_relaxing": "YO₂, YSiO₃ at 0.9 Å, Y₂O at 1.6 Å, O₂ at 2.1 Å (the cut goes through a plane of YO₃, and leaves it partly filled, with YO₂)", "on_the_relaxed_bare_face": "each element's outermost atom lies at a depth of 0.0 Å for O, 0.3 Å for Y and 1.1 Å for Si", "note": "The lattice lengths are the unstrained crystal's, and the bare levels the strained film's.", "hse06_gap_eV": 6.56, "r2scan_rvv10_gap_without_spin_orbit_coupling_eV": 5.42, "spin_orbit_coupling_included": true, "bare_ionisation_energy_eV": 6.92, "bare_electron_affinity_eV": 0.36}, "fit": "1 cell of Y₂SiO₅(11-1) on 2 of Te₂O₅(100), with [1-10] along [001], in 74.0 Å² and 240 atoms; the film is strained by −0.4% and −2.1% in the plane and +1.0% along its normal", "values": {"valence_offset_eV": 0.87, "conduction_offset_eV": 4.09, "work_of_separation_J_per_m2": 1.46, "shortest_distance_across_A": 1.93, "interface_dipole_eV": -1.74, "alignment": "staggered (type II), with the lower conduction edge in Te₂O₅ and the higher valence edge in Y₂SiO₅"}, "standard_errors": {"valence_offset_eV": 0.08, "conduction_offset_eV": 0.08, "interface_dipole_eV": 0.08}, "definitions": {"valence_offset_eV": "The film's valence edge less the substrate's.", "conduction_offset_eV": "The film's conduction edge less the substrate's.", "work_of_separation_J_per_m2": "The energy to part the interface into two relaxed slabs, with the film still strained.", "shortest_distance_across_A": "The shortest distance between an atom of the substrate and one of the film.", "interface_dipole_eV": "How far joining raises the film's levels against the substrate's, from where a common vacuum level puts them.", "standard_errors": "Rough allowances for tied endings, a field in a slab, charge in r²SCAN's bands or a semimetal's gap on the k-mesh. They aren't statistical, and leave out the method's own error."}, "search": ["the learned potential PET-MAD, with D3's dispersion, relaxed 64 placings of 2 pairs of endings, and has a work of separation of 1.55 J/m² for this one", "Te₂O₅ ends, before relaxing and in one cell of its face, in O, O at 1.0 Å, Te at 1.4 Å, TeO₂ at 2.0 Å", "Y₂SiO₅ ends, before relaxing and in one cell of its face, in YO₂, YSiO₃ at 0.9 Å, Y₂O at 1.6 Å, O₂ at 2.1 Å (the cut goes through a plane of YO₃, and leaves it partly filled, with YO₂)"], "other_endings": ["in the same DFT with Te₂O₅ ending in O, O at 0.6 Å, Te at 1.1 Å, TeO₂ at 1.7 Å, which ranks 0.01 J/m² behind: valence offset +0.71 eV, conduction offset +3.94 eV, dipole −1.89 eV and work of separation 1.46 J/m², with a bare ionisation energy of 9.52 eV for Te₂O₅ and O–Te nearest across (its joined cell's furthest atom, of O, moved 2.42 Å; less sure, for a rearranged joined cell and a rearranged bare slab)", "another pair of endings ties with the first, in this ranking or in the potential's alone, so its values could have come first"], "bonding": "shortest distance across 1.93 Å (O–Te, the film's atom first); contacts within 1.17 times their covalent radii and 0.7 Å of both atoms' shortest: O–Te 2.7 per nm² at 1.93–2.01 Å, Y–O 9.5 per nm² at 2.34–2.78 Å", "structure": {"cell_A": [[0.0, 7.903, 0.0], [-9.362, 0.0, 0.0], [0.0, 0.0, 57.6]], "symbols": "O O Te O Te O O O O Te O Te O O O O Te O Te O O O O Te O Te O O O O Te O Te O O O O Te O Te O O O O Te O Te O O O O Te O Te O O O O Te O Te O O O O Te O Te O O O O Te O Te O O O O Te O Te O O O O Te O Te O O O O Te O Te O O O O Te O Te O O O O Te O Te O O O O Y O O Y O Si O Y Y O O O Si O O Si O O O Y Y O Si O Y O O Y O O O O Y O O Y O Si O Y Y O O O Si O O Si O O O Y Y O Si O Y O O Y O O O O Y O O Y O Si O Y Y O O O Si O O Si O O O Y Y O Si O Y O O Y O O O O Y O O Y O Si O Y Y O O O Si O O Si O O O Y Y O Si O Y O O Y O O", "substrate_atoms": 112, "positions_from_the_learned_potential_A": [[-2.39, 4.75, 7.0], [-3.87, 2.86, 8.26], [-2.84, 4.41, 8.69], [-1.94, 6.08, 9.23], [-4.74, 1.36, 9.3], [-3.09, 0.47, 9.4], [-1.65, 3.4, 9.83], [-4.06, 5.0, 10.11], [-0.77, 0.09, 10.83], [-2.4, 7.05, 10.82], [-4.22, 2.38, 10.88], [-0.51, 3.95, 11.38], [-1.38, 5.52, 11.85], [-1.6, 2.78, 12.47], [-3.92, 4.25, 12.79], [-3.7, 1.48, 13.47], [-2.85, 3.07, 13.91], [-1.9, 4.66, 14.41], [-4.67, 7.88, 14.49], [-3.03, 6.99, 14.58], [-1.62, 2.07, 15.05], [-3.96, 3.55, 15.44], [-0.69, 6.53, 15.91], [-2.33, 5.64, 16.0], [-4.24, 0.96, 16.08], [-0.5, 2.55, 16.58], [-1.36, 4.14, 17.02], [-1.63, 1.41, 17.65], [-3.97, 2.81, 18.03], [-3.7, 0.08, 18.65], [-2.85, 1.67, 19.09], [-1.9, 3.25, 19.59], [-4.67, 6.48, 19.68], [-3.03, 5.59, 19.76], [-1.62, 0.67, 20.23], [-3.96, 2.15, 20.62], [-0.69, 5.13, 21.09], [-2.33, 4.24, 21.18], [-4.24, 7.46, 21.26], [-0.5, 1.14, 21.77], [-1.36, 2.74, 22.2], [-1.6, 0.02, 22.96], [-3.96, 1.47, 23.21], [-3.69, 6.59, 23.87], [-2.92, 0.32, 24.33], [-1.92, 1.87, 24.92], [-4.77, 5.18, 24.94], [-3.14, 4.17, 24.94], [-1.74, 7.16, 25.61], [-4.09, 0.8, 25.84], [-0.93, 3.82, 26.51], [-2.61, 2.89, 26.41], [-4.15, 6.1, 26.54], [-0.49, 7.85, 26.88], [-1.55, 1.34, 27.55], [-6.11, 6.55, 28.35], [-7.07, 4.75, 7.0], [-8.55, 2.86, 8.26], [-7.52, 4.41, 8.69], [-6.62, 6.08, 9.23], [-0.06, 1.36, 9.3], [-7.77, 0.47, 9.4], [-6.33, 3.4, 9.83], [-8.74, 5.0, 10.11], [-5.45, 0.09, 10.83], [-7.08, 7.05, 10.82], [-8.9, 2.38, 10.88], [-5.19, 3.95, 11.38], [-6.06, 5.52, 11.85], [-6.28, 2.78, 12.47], [-8.61, 4.25, 12.79], [-8.38, 1.48, 13.47], [-7.53, 3.07, 13.91], [-6.58, 4.66, 14.41], [-9.35, 7.88, 14.49], [-7.71, 6.99, 14.58], [-6.3, 2.07, 15.05], [-8.64, 3.55, 15.44], [-5.37, 6.53, 15.91], [-7.01, 5.64, 16.0], [-8.92, 0.96, 16.08], [-5.19, 2.55, 16.58], [-6.04, 4.14, 17.02], [-6.31, 1.41, 17.65], [-8.65, 2.81, 18.03], [-8.38, 0.08, 18.65], [-7.53, 1.67, 19.09], [-6.58, 3.25, 19.59], [-9.35, 6.48, 19.68], [-7.71, 5.59, 19.76], [-6.3, 0.67, 20.23], [-8.64, 2.15, 20.62], [-5.37, 5.13, 21.09], [-7.01, 4.24, 21.18], [-8.92, 7.46, 21.26], [-5.19, 1.14, 21.77], [-6.04, 2.74, 22.2], [-6.25, 7.8, 22.84], [-8.58, 1.43, 23.18], [-8.52, 6.7, 23.94], [-7.43, 0.32, 24.28], [-6.47, 1.84, 24.78], [-0.07, 5.19, 24.85], [-7.82, 4.29, 24.85], [-6.37, 7.12, 25.56], [-8.69, 0.86, 25.77], [-5.43, 3.78, 26.31], [-7.12, 2.94, 26.43], [-9.08, 6.04, 26.62], [-5.21, 7.64, 27.16], [-6.36, 1.26, 27.48], [-9.03, 7.78, 28.53], [-5.59, 1.02, 50.6], [-0.71, 3.71, 50.39], [-3.56, 0.52, 50.25], [-7.54, 4.5, 49.41], [-7.93, 2.04, 49.8], [-5.75, 3.15, 49.7], [-1.95, 6.97, 49.75], [-8.76, 3.41, 49.52], [-3.53, 2.41, 49.36], [-6.98, 0.26, 48.99], [-2.23, 4.15, 48.9], [-4.47, 4.98, 48.88], [-4.44, 7.63, 48.43], [-8.9, 7.21, 48.45], [-1.16, 7.21, 48.36], [-0.03, 3.43, 47.98], [-5.91, 2.02, 47.84], [-4.88, 6.16, 47.84], [-6.46, 6.4, 47.6], [-1.42, 5.84, 47.45], [-1.68, 0.63, 47.56], [-3.74, 1.41, 46.98], [-8.4, 5.34, 47.07], [-2.6, 3.25, 46.81], [-6.54, 2.36, 46.36], [-4.22, 6.01, 46.36], [-0.62, 2.22, 46.22], [-6.76, 3.93, 46.17], [-7.87, 1.46, 46.2], [-2.38, 5.06, 45.55], [-5.4, 1.69, 45.41], [-0.34, 4.19, 45.29], [-7.9, 6.3, 45.05], [-2.87, 0.89, 44.9], [-5.82, 5.48, 44.8], [-0.39, 1.17, 44.18], [-1.48, 6.61, 44.19], [-7.64, 0.4, 44.17], [-3.99, 4.36, 44.09], [-1.72, 0.27, 43.94], [-5.69, 7.3, 43.58], [-9.18, 5.21, 43.4], [-4.52, 1.24, 43.33], [-6.63, 2.07, 43.01], [-6.76, 4.74, 42.86], [-1.79, 4.29, 42.67], [-3.4, 4.37, 42.58], [-2.28, 0.56, 42.42], [-8.28, 7.12, 42.3], [-7.15, 3.31, 42.15], [-8.76, 3.39, 42.05], [-3.79, 2.95, 41.86], [-3.92, 5.62, 41.71], [-6.04, 6.45, 41.39], [-1.37, 2.47, 41.32], [-4.86, 0.38, 41.14], [-8.84, 7.41, 40.78], [-6.56, 3.33, 40.63], [-2.92, 7.29, 40.55], [-9.08, 1.08, 40.53], [-0.81, 6.52, 40.55], [-4.74, 2.21, 39.92], [-7.68, 6.79, 39.82], [-2.66, 1.39, 39.67], [-0.88, 3.47, 39.41], [-5.21, 5.96, 39.26], [-8.16, 2.64, 39.16], [-2.72, 6.23, 38.53], [-3.82, 3.77, 38.55], [-0.62, 5.47, 38.53], [-6.33, 1.52, 38.45], [-4.06, 5.34, 38.3], [-8.03, 4.46, 37.93], [-2.16, 2.38, 37.75], [-6.86, 6.3, 37.68], [-8.97, 7.13, 37.37], [-9.1, 1.9, 37.22], [-4.13, 1.46, 37.02], [-5.74, 1.53, 36.93], [-4.62, 5.63, 36.78], [-1.26, 4.29, 36.65], [-0.13, 0.48, 36.5], [-1.74, 0.55, 36.41], [-6.13, 0.11, 36.21], [-6.26, 2.78, 36.06], [-8.38, 3.61, 35.75], [-3.71, 7.54, 35.68], [-7.2, 5.45, 35.49], [-1.81, 4.58, 35.13], [-8.9, 0.5, 34.99], [-5.26, 4.45, 34.9], [-2.06, 6.14, 34.88], [-3.15, 3.68, 34.9], [-7.08, 7.28, 34.28], [-0.66, 3.96, 34.18], [-5.0, 6.45, 34.03], [-3.19, 0.66, 33.74], [-7.48, 3.26, 33.68], [-1.13, 7.69, 33.48], [-4.98, 3.35, 32.9], [-6.19, 0.99, 33.02], [-2.87, 2.68, 32.82], [-8.74, 6.35, 32.89], [-6.38, 2.56, 32.7], [-0.92, 1.7, 32.33], [-4.54, 7.46, 32.08], [-9.13, 3.62, 32.07], [-1.89, 4.33, 31.58], [-2.05, 6.99, 31.55], [-6.46, 6.31, 31.66], [-8.03, 6.56, 31.43], [-7.0, 2.98, 31.23], [-3.22, 1.51, 30.78], [-2.43, 5.61, 30.72], [-4.05, 5.67, 30.7], [-8.44, 5.3, 30.47], [-8.46, 0.11, 30.9], [-1.18, 0.81, 30.22], [-5.92, 4.82, 29.87], [-0.08, 2.67, 29.83], [-4.4, 1.54, 29.66], [-1.77, 5.72, 29.24], [-7.42, 1.58, 29.54], [-4.81, 3.01, 29.25], [-5.59, 0.71, 30.37], [-0.07, 4.52, 28.66], [-3.93, 0.51, 28.4], [-7.34, 3.71, 28.34]], "relaxed_positions_A": [[-2.39, 4.75, 7.0], [-3.87, 2.86, 8.26], [-2.84, 4.41, 8.69], [-1.94, 6.08, 9.23], [-4.74, 1.36, 9.3], [-3.09, 0.47, 9.4], [-1.65, 3.4, 9.83], [-4.06, 5.0, 10.11], [-0.77, 0.09, 10.83], [-2.4, 7.05, 10.82], [-4.22, 2.38, 10.88], [-0.51, 3.95, 11.38], [-1.38, 5.52, 11.85], [-1.6, 2.78, 12.47], [-3.92, 4.25, 12.79], [-3.7, 1.48, 13.47], [-2.85, 3.07, 13.91], [-1.9, 4.66, 14.41], [-4.67, 7.88, 14.49], [-3.03, 6.99, 14.58], [-1.62, 2.07, 15.05], [-3.96, 3.55, 15.44], [-0.69, 6.53, 15.91], [-2.33, 5.64, 16.0], [-4.24, 0.96, 16.08], [-0.5, 2.55, 16.58], [-1.36, 4.14, 17.02], [-1.63, 1.41, 17.65], [-3.97, 2.81, 18.03], [-3.7, 0.08, 18.65], [-2.85, 1.67, 19.09], [-1.9, 3.25, 19.59], [-4.67, 6.48, 19.68], [-3.03, 5.59, 19.76], [-1.62, 0.67, 20.23], [-3.96, 2.15, 20.62], [-0.69, 5.13, 21.09], [-2.33, 4.24, 21.18], [-4.24, 7.46, 21.26], [-0.5, 1.14, 21.77], [-1.36, 2.74, 22.2], [-1.62, 0.04, 22.92], [-3.96, 1.46, 23.2], [-3.69, 6.61, 23.86], [-2.91, 0.33, 24.32], [-1.94, 1.89, 24.88], [-4.77, 5.19, 24.94], [-3.14, 4.2, 24.92], [-1.72, 7.19, 25.56], [-4.08, 0.79, 25.81], [-0.94, 3.83, 26.49], [-2.6, 2.91, 26.38], [-4.16, 6.11, 26.52], [-0.49, 7.85, 26.87], [-1.55, 1.35, 27.5], [-6.11, 6.57, 28.31], [-7.07, 4.75, 7.0], [-8.55, 2.86, 8.26], [-7.52, 4.41, 8.69], [-6.62, 6.08, 9.23], [-0.06, 1.36, 9.3], [-7.77, 0.47, 9.4], [-6.33, 3.4, 9.83], [-8.74, 5.0, 10.11], [-5.45, 0.09, 10.83], [-7.08, 7.05, 10.82], [-8.9, 2.38, 10.88], [-5.19, 3.95, 11.38], [-6.06, 5.52, 11.85], [-6.28, 2.78, 12.47], [-8.61, 4.25, 12.79], [-8.38, 1.48, 13.47], [-7.53, 3.07, 13.91], [-6.58, 4.66, 14.41], [-9.35, 7.88, 14.49], [-7.71, 6.99, 14.58], [-6.3, 2.07, 15.05], [-8.64, 3.55, 15.44], [-5.37, 6.53, 15.91], [-7.01, 5.64, 16.0], [-8.92, 0.96, 16.08], [-5.19, 2.55, 16.58], [-6.04, 4.14, 17.02], [-6.31, 1.41, 17.65], [-8.65, 2.81, 18.03], [-8.38, 0.08, 18.65], [-7.53, 1.67, 19.09], [-6.58, 3.25, 19.59], [-9.35, 6.48, 19.68], [-7.71, 5.59, 19.76], [-6.3, 0.67, 20.23], [-8.64, 2.15, 20.62], [-5.37, 5.13, 21.09], [-7.01, 4.24, 21.18], [-8.92, 7.46, 21.26], [-5.19, 1.14, 21.77], [-6.04, 2.74, 22.2], [-6.28, 7.82, 22.82], [-8.6, 1.43, 23.17], [-8.49, 6.71, 23.92], [-7.43, 0.34, 24.28], [-6.48, 1.84, 24.74], [-0.05, 5.21, 24.85], [-7.79, 4.36, 24.88], [-6.36, 7.14, 25.54], [-8.69, 0.85, 25.74], [-5.41, 3.79, 26.27], [-7.09, 2.95, 26.44], [-9.1, 6.06, 26.6], [-5.2, 7.65, 27.14], [-6.33, 1.28, 27.45], [-9.01, 7.83, 28.49], [-5.56, 1.05, 50.56], [-0.68, 3.74, 50.36], [-3.53, 0.54, 50.21], [-7.51, 4.53, 49.38], [-7.91, 2.06, 49.76], [-5.72, 3.17, 49.66], [-1.92, 6.99, 49.72], [-8.73, 3.43, 49.49], [-3.5, 2.43, 49.32], [-6.95, 0.28, 48.96], [-2.2, 4.18, 48.87], [-4.44, 5.0, 48.85], [-4.41, 7.65, 48.4], [-8.87, 7.24, 48.41], [-1.13, 7.23, 48.33], [-0.0, 3.45, 47.95], [-5.89, 2.05, 47.81], [-4.85, 6.18, 47.81], [-6.43, 6.43, 47.56], [-1.39, 5.87, 47.42], [-1.66, 0.65, 47.52], [-3.71, 1.43, 46.95], [-8.37, 5.36, 47.04], [-2.57, 3.27, 46.77], [-6.51, 2.38, 46.32], [-4.2, 6.04, 46.33], [-0.59, 2.24, 46.19], [-6.73, 3.95, 46.13], [-7.84, 1.48, 46.17], [-2.35, 5.08, 45.51], [-5.37, 1.72, 45.37], [-0.31, 4.22, 45.25], [-7.87, 6.33, 45.02], [-2.85, 0.92, 44.87], [-5.79, 5.5, 44.77], [-0.36, 1.19, 44.14], [-1.45, 6.63, 44.16], [-7.61, 0.42, 44.14], [-3.97, 4.38, 44.06], [-1.7, 0.3, 43.91], [-5.67, 7.32, 43.54], [-9.16, 5.24, 43.36], [-4.49, 1.26, 43.29], [-6.61, 2.09, 42.98], [-6.74, 4.76, 42.83], [-1.77, 4.32, 42.63], [-3.38, 4.4, 42.54], [-2.25, 0.59, 42.39], [-8.25, 7.15, 42.26], [-7.12, 3.34, 42.11], [-8.74, 3.41, 42.02], [-3.77, 2.97, 41.82], [-3.9, 5.64, 41.67], [-6.01, 6.47, 41.36], [-1.35, 2.5, 41.29], [-4.84, 0.41, 41.1], [-8.81, 7.44, 40.74], [-6.54, 3.36, 40.6], [-2.89, 7.31, 40.51], [-9.06, 1.1, 40.49], [-0.78, 6.54, 40.51], [-4.72, 2.24, 39.89], [-7.66, 6.82, 39.79], [-2.63, 1.41, 39.64], [-0.85, 3.49, 39.37], [-5.19, 5.98, 39.22], [-8.13, 2.66, 39.12], [-2.7, 6.25, 38.5], [-3.79, 3.79, 38.51], [-0.59, 5.49, 38.49], [-6.31, 1.54, 38.41], [-4.03, 5.36, 38.26], [-8.01, 4.49, 37.9], [-2.14, 2.4, 37.72], [-6.83, 6.33, 37.65], [-8.95, 7.15, 37.33], [-9.08, 1.93, 37.18], [-4.11, 1.48, 36.99], [-5.72, 1.56, 36.9], [-4.59, 5.65, 36.74], [-1.23, 4.31, 36.62], [-0.1, 0.5, 36.47], [-1.72, 0.58, 36.37], [-6.11, 0.13, 36.18], [-6.24, 2.81, 36.03], [-8.35, 3.63, 35.71], [-3.69, 7.56, 35.64], [-7.18, 5.47, 35.46], [-1.79, 4.6, 35.1], [-8.88, 0.52, 34.95], [-5.23, 4.47, 34.87], [-2.03, 6.17, 34.85], [-3.12, 3.7, 34.87], [-7.05, 7.3, 34.24], [-0.63, 3.98, 34.14], [-4.97, 6.48, 33.99], [-3.17, 0.69, 33.69], [-7.45, 3.28, 33.63], [-1.11, 7.72, 33.48], [-4.95, 3.38, 32.83], [-6.17, 1.01, 32.96], [-2.84, 2.71, 32.81], [-8.73, 6.35, 32.85], [-6.35, 2.58, 32.65], [-0.89, 1.72, 32.28], [-4.5, 7.49, 32.06], [-9.11, 3.66, 32.05], [-1.86, 4.35, 31.49], [-2.04, 7.01, 31.54], [-6.43, 6.33, 31.62], [-8.01, 6.56, 31.4], [-6.98, 3.0, 31.18], [-3.2, 1.52, 30.74], [-2.41, 5.65, 30.67], [-4.02, 5.71, 30.64], [-8.4, 5.31, 30.43], [-8.44, 0.12, 30.87], [-1.16, 0.81, 30.21], [-5.89, 4.83, 29.86], [-0.07, 2.67, 29.78], [-4.37, 1.56, 29.62], [-1.73, 5.82, 29.21], [-7.41, 1.57, 29.53], [-4.75, 3.04, 29.19], [-5.57, 0.73, 30.31], [-0.07, 4.53, 28.66], [-3.91, 0.51, 28.36], [-7.31, 3.73, 28.28]], "largest_force_eV_per_A": 0.074}, "notes_on_the_results": {"warnings": ["Y₂SiO₅'s bare levels, and so the dipole, are those of its partly filled plane, and may be far from a real surface's. So may the line-up, where the crystals hardly bond.", "The joined cell has rearranged, moving an atom of O in Te₂O₅ by 2.5 Å, and another search could end elsewhere."]}, "run_times": ["structure search with the learned potential PET-MAD and D3 (240 atoms): 1,348 s on 16 vCPUs (AMD EPYC).", "r²SCAN+rVV10 potentials and edges of a bulk crystal in our DFT code, 2 runs (14 to 32 atoms): 13 to 22 s each on 16 vCPUs (AMD EPYC, Intel Xeon).", "HSE06 band edges of a bulk crystal in our DFT code (14 atoms): 17 s on 16 vCPUs (AMD EPYC).", "HSE06 band edges of a bulk crystal in our DFT code (32 atoms): 7 s on 60 vCPUs (AMD EPYC).", "r²SCAN+rVV10 relaxation of a slab in our DFT code, 5 runs (112 to 240 atoms): 87 to 1,316 s each on 16 vCPUs (AMD EPYC, Intel Xeon).", "r²SCAN+rVV10 single point of a slab in our DFT code, 5 runs (112 to 240 atoms): 71 to 326 s each on 16 vCPUs (Intel Xeon)."]}